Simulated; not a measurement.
{"series": "Adsorption of ammonia and the primary amines, RNH2, on Si(100)-(2×1), with one OH and one H on each dimer, and every OH on the same side of the row", "what_changes": "the group R", "about": "These values are gathered from the members' own records, and the series may have further members that aren't given here. A pair of members is compared in the methods that have both. The methods disagree on it if two put it in opposite orders, each by more than any stated margin, and it's otherwise too close to tell if one is within that margin. Signs are counted likewise. A percentage is null where the mean size is within the margin. Agreement between methods doesn't show that they're right.", "quantities": [{"quantity": "adsorption energy, in eV", "methods_and_checks": ["Plane-wave PAW DFT, with one adsorbate in a periodic slab's cell. A learned potential proposed the poses, r²SCAN+rVV10 relaxed the best, and the other functionals took its lowest structure, which they relaxed again on metals and left as it was elsewhere, so another form may be lower in them. Each value is for the lowest structure found in which the adsorbate stays whole, counted from the clean slab and the free adsorbate, and is negative for binding. A member that reacted in every start, or in effect in its lowest structure, is missing. Reactions weren't searched for and no barrier was calculated, so a member with no remark on a lower product may be only metastable too. Members can also differ in their cell, as each one's coverage shows, and unlike surfaces in their slab's thickness and in how fully they're ended."], "members": [{"member": "NH3", "note": "0.8 per nm²; hydrogen-bonded; counted from a metastable form of the clean slab; its class is unchecked against measurements", "r²SCAN+rVV10": -0.72, "rev-vdW-DF2": -0.7, "RPBE-D3": -0.66, "HSE06-D3": -0.71, "ωB97M-V": -0.63}, {"member": "MeNH2", "note": "0.8 per nm²; hydrogen-bonded; counted from a metastable form of the clean slab; its class is unchecked against measurements", "r²SCAN+rVV10": -0.81, "rev-vdW-DF2": -0.8, "RPBE-D3": -0.76, "HSE06-D3": -0.8, "ωB97M-V": -0.72}, {"member": "EtNH2", "note": "0.8 per nm²; hydrogen-bonded; counted from a metastable form of the clean slab; its class is unchecked against measurements", "r²SCAN+rVV10": -0.85, "rev-vdW-DF2": -0.83, "RPBE-D3": -0.8, "HSE06-D3": -0.85, "ωB97M-V": -0.77}, {"member": "BuNH2", "note": "0.8 per nm²; hydrogen-bonded; counted from a metastable form of the clean slab; its class is unchecked against measurements", "r²SCAN+rVV10": -0.95, "rev-vdW-DF2": -0.93, "RPBE-D3": -0.89, "HSE06-D3": -0.96, "ωB97M-V": -0.89}, {"member": "tBuNH2", "note": "0.8 per nm²; hydrogen-bonded; counted from a metastable form of the clean slab; its class is unchecked against measurements", "r²SCAN+rVV10": -0.93, "rev-vdW-DF2": -0.91, "RPBE-D3": -0.87, "HSE06-D3": -0.93, "ωB97M-V": -0.85}, {"member": "aniline", "note": "0.8 per nm²; hydrogen-bonded; counted from a metastable form of the clean slab; its class is unchecked against measurements", "r²SCAN+rVV10": -0.77, "rev-vdW-DF2": -0.76, "RPBE-D3": -0.74, "HSE06-D3": -0.84, "ωB97M-V": -0.78}], "agreement": {"margin": 0.05, "all methods": {"on_each_member's_sign": {"agree": 6, "disagree": 0}, "on_each_pair's_order": {"agree": 10, "disagree": 0, "too_close_to_tell": 5}}, "rev-vdW-DF2 against r²SCAN+rVV10": {"on_each_member's_sign": {"agree": 6, "disagree": 0}, "on_each_pair's_order": {"agree": 11, "disagree": 0, "too_close_to_tell": 4}, "mean_difference": 0.0167, "mean_absolute_difference_as_percent_of_the_mean_size": 2.0, "mean_absolute_difference_in_changes_between_members_as_percent_of_their_mean_size": 4.8}, "RPBE-D3 against r²SCAN+rVV10": {"on_each_member's_sign": {"agree": 6, "disagree": 0}, "on_each_pair's_order": {"agree": 11, "disagree": 0, "too_close_to_tell": 4}, "mean_difference": 0.0517, "mean_absolute_difference_as_percent_of_the_mean_size": 6.2, "mean_absolute_difference_in_changes_between_members_as_percent_of_their_mean_size": 11.4}, "HSE06-D3 against r²SCAN+rVV10": {"on_each_member's_sign": {"agree": 6, "disagree": 0}, "on_each_pair's_order": {"agree": 10, "disagree": 0, "too_close_to_tell": 5}, "mean_difference": -0.01, "mean_absolute_difference_as_percent_of_the_mean_size": 2.0, "mean_absolute_difference_in_changes_between_members_as_percent_of_their_mean_size": 27.5}, "ωB97M-V against r²SCAN+rVV10": {"on_each_member's_sign": {"agree": 6, "disagree": 0}, "on_each_pair's_order": {"agree": 10, "disagree": 0, "too_close_to_tell": 5}, "mean_difference": 0.065, "mean_absolute_difference_as_percent_of_the_mean_size": 8.2, "mean_absolute_difference_in_changes_between_members_as_percent_of_their_mean_size": 35.3}}}]}